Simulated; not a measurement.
{"title": "Diffusion of Cu through TaC, as an interstitial", "series": ["Cu in conducting carbides, between the sites", "Guests in TaC, between the sites"], "method": "Plane-wave PAW DFT in our DFT code, in a neutral periodic cell of the ideal crystal, of fixed size, at 0 K, with no zero-point energy or spin–orbit coupling. The learned potential PET-OMat-S 1.0 proposed starting structures, and gives none of the values. r²SCAN relaxed them with quicker settings: a 2×2×2 k-mesh, a smearing of 0.2 eV, coarser grids, larger cores for a host's late metals, and plane waves that fade out around 390 eV. r²SCAN's energies are single points at those structures, on a 5×5×5 mesh (interpolated from a coarser one) with that cutoff at 450 eV and a search for lower electronic and magnetic states, and are extrapolated from a smearing of 0.1 eV to none. PBEsol, RPBE and optB86b-vdW gave single points on the coarse mesh, with spin only where r²SCAN has moments and with those structures stretched to each one's own lattice, and take r²SCAN's correction for the mesh. HSE06 did likewise at r²SCAN's lattice, for r²SCAN's lowest form and highest saddle alone, though a hybrid on so coarse a mesh is unreliable in a conductor. Tantalum has 13 valence electrons.", "search": "The potential found 3 forms and tried 33 paths between them. r²SCAN then made 8 relaxations, screened the saddles that could matter by single points, and made 1 climbing-image elastic band, from bent starts. No saddle's vibrations were calculated. The search lets the guest push out a host atom that stays near, but adds no other defect to the ideal crystal. This is diffusion through the perfect lattice, while in a real film grain boundaries are often much faster.", "definitions": "The migration barrier is the highest saddle of the lowest path found on which the guest can travel without end, over the defect's lowest form. The highest saddle over the guest's own element is the solution energy plus the barrier. The guest comes from face-centred cubic Cu. The host's formation energy takes its carbon from diamond. A relaxation volume is by how much the defect would swell a free crystal, and directions are on the conventional cell's three axes.", "known_errors": "Interstitials' barriers in compounds haven't been checked against measurements. In tests, a final mesh 1.6 times as dense moved 9 barriers by 0.01 eV on average (0.4% of their size, and 0.03 eV at most), and 21 vacancies' formation energies by 0.03 eV on average (1.4% of their size, and 0.13 eV at most). Cells of twice the size moved 14 barriers by 0.09 eV on average (3.0% of their size, and 0.39 eV at most), and 12 vacancies' formation energies by 0.07 eV on average (2.3% of their size, and 0.29 eV at most). VASP in our DFT code's place moved 7 barriers by 0.01 eV on average (0.3% of their size, and 0.02 eV at most), and 4 vacancies' formation energies by 0.01 eV on average (0.3% of their size, and 0.02 eV at most). The search can miss a lower path or form. Of 53 routes that a test searched again, twice as hard and with other potentials, 4 ended with a saddle or a resting form over 0.1 eV lower, and 2 with one that much higher, by up to 23% of the barrier. ", "host": {"name": "TaC", "structure": "rock salt", "space_group": "Fm-3m (225)", "r²SCAN lattice constants, Å": [4.462, 4.462, 4.462], "r²SCAN bulk modulus, GPa": 336, "supercell": "128 sites, at least 12.62 Å from their images", "formation energy, eV per atom": {"r²SCAN": -0.74, "PBEsol": -0.68, "RPBE": -0.65, "optB86b-vdW": -0.7}, "r²SCAN mean Bader charges, e": {"Ta": 2.01, "C": -2.01}, "r²SCAN chemical potentials, in eV from the pure elements'": {"Ta-rich (where C vacancies cost nothing)": {"Ta": -0.85, "C": -0.63}, "C-rich": {"Ta": -1.48, "C": 0.0}}}, "values": {"migration barrier, eV": {"r²SCAN": 2.39, "PBEsol": 2.49, "RPBE": 2.28, "optB86b-vdW": 2.36, "HSE06": 2.45}, "solution energy, eV": {"r²SCAN": 6.32, "PBEsol": 6.37, "RPBE": 6.43, "optB86b-vdW": 6.4}, "highest saddle over the guest's own element, eV": {"r²SCAN": 8.71, "PBEsol": 8.87, "RPBE": 8.7, "optB86b-vdW": 8.76}, "directions": "That barrier is for travel in all three dimensions.", "agreement": "r²SCAN, PBEsol, RPBE and optB86b-vdW put the migration barrier from 2.28 to 2.49 eV, a spread of 9% of r²SCAN's value."}, "rates": {"about": "Each is log₁₀ of a rate in s⁻¹, as ν exp(−E/kT) with that functional's energy. ν is 6 THz, the frequency in a sine-shaped well of the limiting hop's r²SCAN height, length and mass. That leaves out the entropy and the number of equivalent hops, which can add two or more decades, and an error of 0.1 eV is 0.75 decades at 400 °C.", "one interstitial's passages over the highest saddle": {"100 °C": {"r²SCAN": -19.6, "PBEsol": -20.9, "RPBE": -18.0, "optB86b-vdW": -19.1}, "400 °C": {"r²SCAN": -5.2, "PBEsol": -5.9, "RPBE": -4.3, "optB86b-vdW": -4.9}, "800 °C": {"r²SCAN": 1.5, "PBEsol": 1.1, "RPBE": 2.1, "optB86b-vdW": 1.7}}}, "the lowest form, in r²SCAN": {"form": "The guest lies off the sites, 1.93 Å from the nearest.", "guest's nearest atoms' distances, Å": {"C": [1.96, 1.96, 1.96, 1.96], "Ta": [2.29, 2.29, 2.29, 2.29]}, "guest's Bader charge, e": 0.15, "guest's Bader volume, Å³": 8.0, "guest's moment, μB": 0.0, "relaxation volume, Å³": 16.0, "atoms around the guest (x y z from it, Å)": "C -1.13 -1.13 -1.13; C -1.13 1.13 1.13; C 1.13 -1.13 1.13; C 1.13 1.13 -1.13; Ta 1.32 1.32 1.32; Ta -1.32 1.32 -1.32; Ta -1.32 -1.32 1.32; Ta 1.32 -1.32 -1.32"}, "the highest saddle, in r²SCAN": {"on a hop in which": "the guest moves 2.23 Å", "guest's nearest atoms' distances, Å": {"C": [1.82, 1.82], "Ta": [2.17, 2.17]}, "guest's Bader charge, e": 0.05, "guest's Bader volume, Å³": 9.1, "guest's moment, μB": 0.0, "relaxation volume, Å³": 18.5, "atoms around the guest (x y z from it, Å)": "C -0.01 -1.29 -1.29; C 0.01 1.29 1.29; Ta 0.00 1.53 -1.53; Ta 0.00 -1.53 1.53; Ta -2.21 -1.13 -1.13; Ta 2.21 1.13 1.13; Ta 2.22 -1.13 -1.13; Ta -2.22 1.13 1.13; C 2.19 1.16 -1.15; C 2.19 -1.15 1.16; C -2.19 1.16 -1.15; C -2.19 -1.15 1.16"}, "path": {"about": "Energies here are r²SCAN's with the quicker settings, over form A, which is the lowest with the final ones. These hops can be repeated without end, and each round advances the guest by 2.23 Å along [0 0 1] on average.", "forms": {"A": {"energy, eV": 0.0, "form": "The guest lies off the sites, 1.93 Å from the nearest."}}, "hops": [{"from": "A", "to": "A", "in which": "the guest moves 2.23 Å", "top, eV": 2.32}]}, "run_times": ["r²SCAN relaxation of the perfect supercell, in our DFT code (128 atoms): 65 s on 16 vCPUs (AMD EPYC).", "r²SCAN single points at the full cutoff, on the fine mesh with a search for lower electronic states, and on the coarse mesh, in our DFT code, 2 runs (128 to 129 atoms): 529 to 1,247 s each on 16 vCPUs (AMD EPYC).", "single points in PBEsol, RPBE, optB86b-vdW, in our DFT code, 2 runs (128 to 129 atoms): 109 to 227 s each on 8 vCPUs (AMD EPYC).", "relaxations of a reference crystal or molecule in each functional, in our DFT code, 8 runs (1 to 8 atoms): 5 to 21 s each on 8 vCPUs (AMD EPYC).", "a search for forms and paths with the learned potential PET-OMat-S 1.0, which only proposes structures (129 atoms): 499 s on 8 vCPUs (AMD EPYC).", "a stretch of the search for the lowest path, which is many r²SCAN relaxations and elastic bands, in our DFT code (129 atoms): 790 s on 16 vCPUs (Intel Xeon).", "r²SCAN single points at the full cutoff, on the fine mesh with a search for lower electronic states, and on the coarse mesh, in our DFT code (129 atoms): 425 s on 32 vCPUs (AMD EPYC).", "single points in HSE06, in our DFT code (129 atoms): 51 s on one H200."]}